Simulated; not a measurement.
{"reaction": "MoH2Cp2 + Si(OH)2(OSiH3)2 → MoH(OSi(OH)(OSiH3)2)Cp2 + H2", "site": "Si(OH)2(OSiH3)2 stands for a geminal silanol. The surface is silica.", "what": "Exchange. It breaks Mo–H and H–O, and makes Mo–O and H–H.", "abbreviations": {"Cp": "cyclopentadienyl, C5H5"}, "about": "In area-selective deposition, unwanted growth often starts at a few sites or flaws of the surface that should stay bare. This is one first reaction at such a site, of a precursor, a fragment of one, an inhibitor, a co-reactant or a by-product. The second reactant is a small molecule that stands for one site of a surface, and its other groups only cap the bonds that would go on into the solid. It's free in the gas, so it lacks the solid's stiffness, crowding and neighbouring sites, and a cap that bends round and binds can set a value or a trend. Each molecule is taken as a monomer, though some dimerise, as many of Al's do. The entropies and rates are those of two free molecules, so they don't give a chance of sticking to a surface. The reaction was listed by rule, so the same pair may react faster in another way, and its molecules may never have been made. A complex may be held by a cap, and needn't be the lowest. Formulas show which atoms were joined at the start, and no multiple bonds.", "method": {"program": "PySCF 2.15.1, in Gaussian basis sets with density fitting. Elements beyond Kr have scalar-relativistic core potentials, and lighter ones no relativity.", "search": "The learned potential OrbMol-v2 searched each molecule's shapes, conformers and spins. It sought the path from random guesses with the bonds half made, and by drawing the free molecules together, and followed each saddle down on both sides. Isomers of one complex are taken to interconvert freely.", "structures": "The lowest few forms of each molecule and the lowest path's saddles were relaxed in ωB97X-D3(BJ), in def2-TZVP with def2-SVP on C and H. So were that path's intermediates, and the reactants' complex and the deepest one where the potential binds them by over 34 kJ/mol, in one whole spin. That functional also gave the harmonic vibrations (by finite differences), the dipoles, the Mayer bond orders and the Hirshfeld charges, whose free atoms are spherical, spin-restricted Hartree–Fock ones.", "energies": "Single points on those structures in def2-TZVPD, with no counterpoise correction. ωB97M-V is the main method, and each molecule has the spin that is lowest in it. Open shells are unrestricted, and so is a singlet saddle, pair's complex or molecule with a partly filled d shell, where ωB97X-D3(BJ) finds that lower. Those states were tested for stability only in that functional, from which the others start. The d⁰ molecules of Cr, Ru and Os were tested too, unless a doubt says otherwise, but are taken as open shells only where all four functionals prefer that by 8 kJ/mol or more, since exact exchange favours it. Other singlet molecules are restricted and untested. r²SCAN has no exact exchange, and usually puts barriers too low. Spin–orbit coupling is left out, but for the levels of free O, OH and halogen atoms, which are from separate first-order PBE0 runs in our DFT code.", "thermal_terms": "Ideal gases at 1 bar, of rigid rotors with unscaled harmonic vibrations, each in one conformer. The entropy of modes under about 100 cm⁻¹ is damped by Grimme's formula. All the methods share these terms.", "rates": "Transition-state theory from the free reactants over each saddle, with Eckart's tunnelling. That is in series with their meeting, as hard spheres 5 Å across, and with the products' parting, by detailed balance with such a meeting (or for a single product, with its falling apart at kT/h). They're forward rates, in the limit of high pressure, with any complex in a steady state. An error of 10 kJ/mol changes one eightfold at 300 °C. The shared entropies' error can be tenfold too, and isn't in the spread."}, "known_errors": ["Against measurements on small molecules, ωB97M-V missed three of our five marks. Its reaction enthalpies are off by 7 kJ/mol on average (8%) in 27 cases with no transition metal, which passed, and by 20 (24%) in 14 with one, which missed. Its 16 rates of abstraction are off threefold on average, which passed. Its 12 other rates are off twentyfold, and their changes between like cases by 106%, which missed. The worst are its only two of transition metals: Ti(NMe2)4 with NH3 is ten million times too slow, for no known reason, and Fe(CO)4 with H2, which changes spin, 20,000 times too fast. Its 20 activation energies are off by 7 kJ/mol (42%), which missed. In that order CCSD(T), which lacks that Ti case, is off by 6%, 16%, elevenfold, eightfold and 21%. Four more cases have no calculated rate. Nearly all the rates are of silanes and germanes, and none is of Mo, W, Ru, Rh or Ir, nor of an exchange between centres, a silylation, an addition to an oxo or a transfer of O.", "In 47 random cases with a rate, most of them small, a separate search from other random starts gave one over ten times higher in 1 (2%), by 300,000 times, and over ten times lower in 2.", "DFT refines only the potential's lowest saddle for a stage, unless that fails. ", "No site's model was checked against a measurement on a surface. So a small difference between two sites may be chance."], "molecules": {"MoH2Cp2": {"spin": "singlet", "reacting_bonds": ["Mo–H 1.67 Å, order 0.84"], "charges_e": ["Mo +0.35"], "dipole_D": 1.38, "symmetry_number": 2}, "Si(OH)2(OSiH3)2": {"spin": "singlet", "reacting_bonds": ["H–O 0.96 Å, order 0.93"], "dipole_D": 1.16, "symmetry_number": 1}, "MoH(OSi(OH)(OSiH3)2)Cp2": {"spin": "singlet", "reacting_bonds": ["Mo–O 2.07 Å, order 0.58"], "charges_e": ["Mo +0.51"], "dipole_D": 4.56, "symmetry_number": 1}, "H2": {"spin": "singlet", "reacting_bonds": ["H–H 0.76 Å, order 1.00"], "dipole_D": 0.0, "symmetry_number": 2}}, "reaction_enthalpy_at_298_K_kJ_mol": {"ωB97M-V": -13.3, "PW6B95-D3(BJ)": -20.1, "PBE0-D3(BJ)": -5.7, "r²SCAN-D4": -19.6, "range": "14.4 kJ/mol, 98% of their mean size", "signs": "agree"}, "of_which_zero_point_kJ_mol": -14.2, "reaction_entropy_at_298_K_J_mol_K": -88.1, "ωB97M-V_reaction_free_energy_at_1_bar_kJ_mol": {"100 °C": 19.9, "200 °C": 28.9, "300 °C": 37.6, "400 °C": 46.2}, "paths": [{"whole_spin": "singlet", "tries": 224, "path": "The lowest found. A lower one may exist.", "stages": [{"imaginary_mode_cm-1": "582i", "enthalpy_over_the_free_reactants_at_298_K_kJ_mol": {"ωB97M-V": 148.4, "PW6B95-D3(BJ)": 141.3, "PBE0-D3(BJ)": 152.3, "r²SCAN-D4": 142.2, "range": "11.0 kJ/mol, 8% of their mean size", "signs": "agree"}, "of_which_zero_point_kJ_mol": -5.9, "entropy_at_298_K_J_mol_K": -196.6, "parting": ["Mo–H 2.34 Å, order 0.23", "H–O 1.79 Å, order 0.00"], "forming": ["Mo–O 2.74 Å, order 0.17", "H–H 0.79 Å, order 0.78"], "other_bonds_between_the_two": ["Mo–H 2.38 Å, order 0.19"], "charge_on_the_first_reactants_atoms_e": 0.59, "structure_Å": "Mo 0.00 0.00 0.00; C 0.66 -1.93 -1.09; H 0.00 -2.81 -1.10; C 0.68 -0.91 -2.05; H -0.01 -0.85 -2.90; C 1.57 0.12 -1.63; H 1.81 1.03 -2.18; C 2.16 -0.29 -0.39; H 2.95 0.23 0.15; C 1.59 -1.56 -0.06; H 1.86 -2.18 0.79; C -1.91 0.35 1.32; H -2.86 0.55 0.83; C -0.91 1.32 1.61; H -1.02 2.40 1.51; C 0.25 0.63 2.10; H 1.15 1.10 2.50; C -0.07 -0.76 2.09; H 0.57 -1.56 2.47; C -1.40 -0.93 1.59; H -1.91 -1.88 1.41; H 0.48 1.56 -0.21; H -1.12 1.54 -1.36; O -2.17 -0.77 -1.49; H -1.58 0.92 -1.52; Si -3.05 -2.06 -1.35; O -2.27 -3.30 -0.57; H -2.77 -4.12 -0.55; O -3.53 -2.64 -2.83; Si -3.11 -1.95 -4.25; H -3.63 -0.57 -4.38; H -3.68 -2.78 -5.34; H -1.63 -1.92 -4.43; O -4.45 -1.83 -0.49; Si -5.52 -0.60 -0.63; H -6.82 -1.03 -0.05; H -5.05 0.60 0.12; H -5.72 -0.20 -2.05"}], "lowest_complexes_found": [{"what": "the reactants' complex", "enthalpy_over_the_free_reactants_at_298_K_kJ_mol": {"ωB97M-V": -47.9, "PW6B95-D3(BJ)": -47.9, "PBE0-D3(BJ)": -49.7, "r²SCAN-D4": -45.6, "range": "4.1 kJ/mol, 9% of their mean size", "signs": "agree"}, "entropy_at_298_K_J_mol_K": -185.4, "parting": ["Mo–H 1.67 Å, order 0.80", "H–O 0.98 Å, order 0.87"], "forming": ["Mo–O 3.61 Å, order 0.00", "H–H 1.92 Å, order 0.00"], "charge_on_the_first_reactants_atoms_e": 0.15}]}], "rates": {"°C": [100, 200, 300, 400], "log10_rate_constant_cm3_per_molecule_and_s": {"ωB97M-V": [-37.5, -33.0, -30.0, -27.9], "PW6B95-D3(BJ)": [-36.5, -32.2, -29.4, -27.4], "PBE0-D3(BJ)": [-38.0, -33.4, -30.4, -28.2], "r²SCAN-D4": [-36.6, -32.3, -29.5, -27.5], "range": [1.5, 1.2, 1.0, 0.8]}, "ωB97M-V_log10_chance_per_collision": [-27.8, -23.4, -20.5, -18.4], "ωB97M-V_limited_at_300_°C_by": "a saddle", "ωB97M-V_tunnelling_factor_at_the_highest_saddle": [1.2, 1.1, 1.1, 1.1]}, "run_times": ["search over shapes, conformers and spins, with the learned potential OrbMol-v2, 3 runs (2 to 23 atoms): 12 to 127 s each on 4 vCPUs (AMD EPYC, Intel Xeon).", "ωB97X-D3(BJ) relaxations and vibrations, and single points in four functionals, in PySCF, 2 runs (15 to 23 atoms): 1,181 to 2,501 s each on 8 vCPUs (AMD EPYC).", "search over shapes, conformers and spins, with the learned potential OrbMol-v2 (36 atoms): 539 s on 16 vCPUs (AMD EPYC).", "ωB97X-D3(BJ) relaxations and vibrations, and single points in four functionals, in PySCF (36 atoms): 11,260 s on 32 vCPUs (Intel Xeon).", "ωB97X-D3(BJ) relaxations and vibrations, and single points in four functionals, in PySCF (2 atoms): 8 s on 4 vCPUs (AMD EPYC).", "search for a reaction's path, with the learned potential OrbMol-v2, 2 runs (38 atoms): 2,722 to 4,844 s each on 16 vCPUs (AMD EPYC).", "ωB97X-D3(BJ) saddle search and vibrations, and single points in four functionals, in PySCF (38 atoms): 10,602 s on 32 vCPUs (AMD EPYC).", "ωB97X-D3(BJ) relaxation of a complex, its vibrations, and single points in four functionals, in PySCF (38 atoms): 9,357 s on 32 vCPUs (AMD EPYC)."]}